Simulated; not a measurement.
{"formula": "LaCm(PO4)2", "space_group": "I-4m2", "property": "magnetic ground state among collinear orders", "method": {"name": "r²SCAN", "program": "dft", "known_error": "On compounds of Ce, Yb and the actinides in our tests, it told rightly whether a magnet has a net moment or is an antiferromagnet in 29 of 41, and gave moments to 30 of 43 that have no magnetic order."}, "notes": ["The moments are spins alone, and a site's is that within a sphere whose radius is about 0.4 of its atom's shortest bond.", "The values with spin–orbit coupling rest on a further run, with no atom moved and the spins started along c. All the others leave it out.", "Nearly all the compounds of Cm from which the hull is built are copies of like elements' compounds, so a missing competing phase is likelier than usual.", "The gap in r²SCAN is typically 20 to 30% too narrow, by our tests.", "With spin–orbit coupling a gap in r²SCAN is usually too narrow, so it needn't be nearer the real one than the gap without."], "caution": "Some of these results are doubtful; see the notes after them.", "structure": {"cell": {"a": 7.155, "c": 6.266}, "sites": [["La", "2a", 0, 0, 0], ["Cm", "2c", 0, 0.5, 0.25], ["P", "2b", 0, 0, 0.5], ["P", "2d", 0, 0.5, 0.75], ["O", "8i", 0.1718, 0, 0.6496], ["O", "8i", 0.3312, 0, 0.0968]], "relaxed_in": "r²SCAN", "starting_structure": "a guess, made by putting other elements into another crystal's structure, with its cell estimated from like compounds, by learned potentials and a fit to DFT's volumes"}, "values": {"magnetic_order": "ferromagnetic", "kind_of_order_is_decided_in_this_method": false, "net_moment_μB_per_formula_unit": 7.0, "magnetisation_T": 0.51, "site_moments_μB": {"Cm": 6.51}, "with_spin_orbit": {"sizes_of_spin_moments_μB": {"Cm": 6.34}, "net_spin_moment_μB_per_formula_unit": 6.84}, "without_it_on_the_same_k_points": {"sizes_of_spin_moments_μB": {"Cm": 6.51}, "net_spin_moment_μB_per_formula_unit": 7.0}, "list_of_orders": [{"order": "spins opposed in half of the Cm–Cm pairs at 5.95 Å, all at 6.27 Å and half at 7.15 Å", "energy_meV_per_magnetic_atom": -0.1}, {"order": "spins opposed in half of the Cm–Cm pairs at 5.95 Å, all at 6.27 Å and all at 7.15 Å", "energy_meV_per_magnetic_atom": -0.1}, {"order": "spins opposed in half of the Cm–Cm pairs at 5.95 Å, none at 6.27 Å and all at 7.15 Å", "energy_meV_per_magnetic_atom": -0.1}, {"order": "spins opposed in all of the Cm–Cm pairs at 5.95 Å, none at 6.27 Å and none at 7.15 Å", "energy_meV_per_magnetic_atom": 0.0}, {"order": "parallel spins", "energy_meV_per_magnetic_atom": 0}]}, "ground_state": {"method": "r²SCAN", "program": "dft", "energy_above_hull_meV_per_atom": 31}, "notes_on_the_results": {"notes": ["By their coarse meshes of k-points, the list's energies can be several meV off.", "The lowest orders that were compared lie within 1 meV per magnetic atom of each other, so in this method the crystal would order only below about 10 K, if at all, unless other pairs of spins couple more strongly.", "The magnetic order is undecided, since the lowest states are too close to rank with confidence. One of them has opposed spins and no net moment, and the values are for another.", "No state is clearly lower than this one, of those found from five collinear starts. The list's distances and energies, per Cm, are from rougher runs with fewer k-points, on the structure relaxed from parallel spins. With the full k-points, and relaxed only where that promised a gain, the best other state lies 0.1 meV per Cm lower. That is so slight that parallel spins are shown by convention. The gap depends on the order: in r²SCAN and on the same k-points, another state, with opposed spins and no net moment, has a gap that is 0.07 eV wider."]}}